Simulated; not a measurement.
{"property": "ideal tensile strength", "host": "MoSi2", "host_structure": "C40", "load": "tension along [0 0 0 1]", "series": ["Ideal strengths of C40 MoSi2", "The ideal strength of C40 crystals in tension along [0 0 0 1]"], "definition": "The crystal is stretched along [0 0 0 1], which is z, with its atoms and the other five stresses relaxed. The x axis is along [2 -1 -1 0]. The ideal strength is the first peak of the true stress against the engineering strain, along a path that keeps the cell's periodicity and the symmetry that the load leaves. It is an upper bound for a crystal with no defects, and real ones usually fail far below it.", "method": "r²SCAN, PBEsol and RPBE each relaxed the crystal and followed its own path, in VASP 6.6.1 (a patched build), in a cell of 9 atoms with 972 k-points and Methfessel–Paxton smearing of 0.2 eV. All values are from plane waves to 600 eV and the PAW datasets Mo_sv_GW and Si. Stresses were corrected for the basis's Pulay stress. An optimiser of ours relaxed whatever the load's symmetry leaves free, until what was left should change the stress by about 1% or 0.02 GPa, though a point, even the peak, can be some 6% high where the crystal is about to give way. The highest point was then nudged, within that symmetry, and relaxed again more tightly. A fall of under 2% or 0.12 GPa isn't counted as a peak. The peak is the highest calculated point, so its strain can be off by half a step, and its stress can be about 2% low. The runs had no spin, and at the highest stress a start from parallel moments found no lower state. r²SCAN's path was tested near its highest stress, and further back if it was unstable there. The test took the phonons by finite displacements (Phonopy), at the 4 wavevectors of a supercell of 36 atoms with 125 k-points, and long waves in every direction from the elastic constants under that stress. It misses instabilities at other wavevectors, and any that has healed by that strain. Wavevectors are in the conventional cell's reciprocal vectors. A long wave's stiffness isn't given where a phonon at Γ is imaginary. There is no spin–orbit coupling, zero-point motion or temperature.", "known_errors": "On the cases calculated so far, the main method missed its check against published measurements, most of them taken from abstracts or at second hand: the limit in tension should be at least the strength of the best whiskers, nanowires and sheets, and was 2.4 times that at the median of 31 axes. But it was over 10% below in 5, mostly fcc metals along [1 1 0], whose measurements are themselves doubtful. Over all, the order was right in 84% of the pairs whose measurements differ by over 30%. In a sample of cases, a finer k-mesh with less smearing moved most peaks by under 1%, but several metals' by up to 7%. Where a curve pauses, the mesh can also decide whether that pause counts as the first peak, and so change the value severalfold. Single points in a second code, our DFT code, on the same structures gave most peak stresses within 2%, and all over 1 GPa within 6%. A metal's first slope is less certain than its peak. ", "doubts": ["Some of these results are doubtful; see the notes after them."], "peak_stress_GPa": {"r2SCAN": 36.5, "PBEsol": 37.9, "RPBE": 33.4}, "agreement": "The methods span 4.5 GPa, or 13% of their mean size.", "strain_at_the_peak_percent": {"r2SCAN": 27.5, "PBEsol": 27.5, "RPBE": 27.5}, "how_the_path_ends": {"r2SCAN, PBEsol and RPBE": "The stress passes through a smooth peak."}, "earlier_instability": "In r²SCAN the path becomes unstable at about 14.9% strain and 31.0 GPa, which is 85% of its highest stress, by a soft phonon at Γ. Beyond that the crystal would leave this path. It may fail there, or turn into a less symmetric form that carries more, which wasn't followed.", "peak_stress_over_modulus_under_this_load_r2SCAN": 0.095, "unstrained_crystal": {"space_group": "P6_222 (180)", "conventional_cell_to_which_the_indices_refer": {"r2SCAN": {"a_ang": 4.584, "c_ang": 6.577, "gamma": 120.0}, "PBEsol": {"a_ang": 4.576, "c_ang": 6.57, "gamma": 120.0}, "RPBE": {"a_ang": 4.63, "c_ang": 6.634, "gamma": 120.0}}, "modulus_under_this_load_from_the_elastic_constants_r2SCAN_GPa": 384, "the_same_from_a_parabola_through_the_path's_first_three_points_r2SCAN_GPa": 384, "structure_r2SCAN": {"cell_ang": [[4.584, 0.0, 0.0], [-2.292, 3.97, 0.0], [0.0, 0.0, 6.577]], "atoms_ang": ["Mo 2.292 0.000 3.288", "Mo -1.146 1.985 1.096", "Mo 1.146 1.985 5.480", "Si 0.000 1.301 3.288", "Si 1.166 3.320 1.096", "Si -1.166 3.320 5.480", "Si 2.292 2.669 3.288", "Si 1.126 0.650 1.096", "Si 3.458 0.650 5.480"]}}, "path_r2SCAN": {"columns": ["strain_percent", "stress_GPa", "energy_meV_per_atom", "volume_change_percent", "strain_along_x_percent", "strain_along_y_percent", "the_Si–Si_bond_that_stretches_most_ang"], "rows": ["0.0 | 0.01 | 0.0 | 0.0 | 0.0 | 0.0 | 2.549", "1.0 | 3.71 | 1.6 | 0.5 | -0.2 | -0.2 | 2.567", "2.5 | 8.7 | 9.3 | 1.3 | -0.6 | -0.6 | 2.594", "5.0 | 15.7 | 34.4 | 2.7 | -1.1 | -1.1 | 2.639", "7.5 | 21.2 | 71.8 | 4.1 | -1.6 | -1.6 | 2.685", "10.0 | 25.4 | 118.6 | 5.6 | -2.0 | -2.0 | 2.731", "12.5 | 28.5 | 172.2 | 7.2 | -2.4 | -2.4 | 2.778", "15.0 | 31.1 | 231.2 | 9.0 | -2.7 | -2.7 | 2.827", "17.5 | 33.2 | 294.4 | 10.9 | -2.9 | -2.9 | 2.875", "20.0 | 34.8 | 360.9 | 12.8 | -3.1 | -3.1 | 2.923", "22.5 | 35.8 | 429.8 | 14.8 | -3.2 | -3.2 | 2.973", "25.0 | 36.4 | 500.0 | 16.8 | -3.3 | -3.3 | 3.022", "27.5 | 36.5 | 570.8 | 18.8 | -3.5 | -3.5 | 3.072", "30.0 | 36.1 | 641.0 | 20.9 | -3.6 | -3.6 | 3.121", "32.5 | 35.2 | 709.8 | 22.9 | -3.7 | -3.7 | 3.171"]}, "tests_of_stability_r2SCAN": {"columns": ["strain_percent", "lowest_phonon", "stiffness_of_the_softest_long_wave_GPa"], "rows": ["10.0 | 3.77 THz at q = (0, 0.5, 0) | 94.6", "12.5 | 2.79 THz at q = (0, 0.5, 0) | 83.9", "15.0 | 0.77i THz at Γ | –", "22.5 | 4.96i THz at Γ | –"]}, "path_PBEsol_strain_percent_and_stress_GPa": "0.0 0.0; 1.0 3.62; 2.5 8.56; 5.0 15.5; 7.5 21.1; 10.0 25.4; 12.5 28.7; 15.0 31.5; 17.5 33.9; 20.0 35.7; 22.5 37.0; 25.0 37.7; 27.5 37.9; 30.0 37.6; 32.5 37.0", "path_RPBE_strain_percent_and_stress_GPa": "0.0 0.0; 1.0 3.29; 2.5 7.77; 5.0 14.0; 7.5 19.0; 10.0 22.7; 12.5 25.6; 15.0 28.0; 17.5 30.0; 20.0 31.6; 22.5 32.7; 25.0 33.3; 27.5 33.4; 30.0 33.0; 32.5 32.4", "at_the_highest_stress_r2SCAN": {"space_group": "P6_222 (180)", "stresses_xx_yy_zz_yz_xz_xy_GPa_tension_positive": [-0.02, -0.02, 36.5, 0.0, 0.0, 0.0], "bonds_in_the_cell_with_their_lengths_unstrained_and_here_ang": ["6 Si–Si: 2.55 to 3.07", "12 Mo–Si: 2.57 to 3.07", "3 Si–Si: 2.60 to 2.55", "12 Mo–Si: 2.64 to 2.55", "6 Mo–Si: 2.67 to 2.56", "6 Si–Si: 2.67 to 2.56"], "structure": {"cell_ang": [[4.425, 0.0, 0.0], [-2.213, 3.832, 0.0], [0.0, 0.0, 8.385]], "atoms_ang": ["Mo 2.213 0.000 4.193", "Mo -1.106 1.916 1.398", "Mo 1.106 1.916 6.988", "Si 0.000 1.274 4.193", "Si 1.109 3.196 1.398", "Si -1.109 3.196 6.988", "Si 2.213 2.559 4.193", "Si 1.103 0.637 1.398", "Si 3.322 0.637 6.988"]}}, "notes_on_the_results": {"doubts": ["This crystal was treated as a metal, though r²SCAN gives it a gap of about 0.2 eV, so no hybrid was run."]}, "run_times": ["r²SCAN relaxation of the crystal, in VASP (9 atoms): 336 s on 32 vCPUs (AMD EPYC).", "r²SCAN relaxations along the path, in VASP (9 atoms): 1,053 s on 32 vCPUs (AMD EPYC).", "r²SCAN single point at the peak, and a trial of moments, in VASP (9 atoms): 189 s on 32 vCPUs (AMD EPYC).", "r²SCAN phonons and stiffness of the unstrained crystal, in VASP (36 atoms): 5,194 s on 32 vCPUs (AMD EPYC).", "r²SCAN phonons and stiffness of the strained crystal, in VASP, 4 runs (36 atoms): 5,275 to 6,804 s each on 32 vCPUs (AMD EPYC, Intel Xeon).", "PBEsol relaxation of the crystal, in VASP (9 atoms): 80 s on 32 vCPUs (AMD EPYC).", "PBEsol relaxations along the path, in VASP (9 atoms): 622 s on 32 vCPUs (AMD EPYC).", "RPBE relaxation of the crystal, in VASP (9 atoms): 117 s on 32 vCPUs (Intel Xeon).", "RPBE relaxations along the path, in VASP (9 atoms): 662 s on 32 vCPUs (Intel Xeon)."]}